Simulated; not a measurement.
{"title": "Ordered monolayers of R–PO(OH)₂ (R = butyl) on bare tetragonal SrTiO₃(001), SrO-ended", "method": "Plane-wave PAW DFT in VASP 6.6.1, at 0 K with no vibrations. rev-vdW-DF2 relaxed the structures, and r²SCAN+rVV10, optB88-vdW and BEEF-vdW are single points on those. The three vdW-DFs use VASP's recommended PAW datasets at 500 eV, and r²SCAN+rVV10 harder ones at 600 eV. The single points have real-space projectors, a dipole correction and on a metal a finer mesh of k-points than the relaxations. Smearing is Gaussian, of 0.15 eV on a metal and otherwise 0.03, and energies are extrapolated to none. At each density, rigid molecules with extended chains were packed from random starts, the learned potential PET-MAD-S with D3 relaxed and varied the best of those, and DFT relaxed the lowest few. The free molecule is the lowest of up to four conformers, with its chain extended. A second search on the potential began from the lowest arrangements of the heads and their protons that it had found with ethyl tails. Where a layer seemed to lie too high it had a further start, which was built from a like layer with another tail or on a like face, or came from a longer search on the potential.", "known_errors": "This kind of calculation missed our marks against measured monolayers, each of which was compared at its measured density, or else at the one with the lowest energy per molecule. For 33 layers the change of work function was off by 0.5 to 0.6 eV (69 to 87%, by the functional), mostly too negative, which is about as poor as guessing one value. Only 8 of those were measured from a clean face, and there rev-vdW-DF2 was off by 0.4 eV (56%). The tilts of 22 were off by 23° (109%), mostly too large. The thicknesses of 13 were off by 18%, and the densities of 18 by 19%, both mostly too small. The energies are unchecked. A second, harder search of 55 random layers found a packing over 0.1 eV lower for 3 of them, by up to 0.3 eV (16%). It moved their changes of work function, which depend strongly on the packing, by about 0.14 eV (12%) on average, and by up to 1.6 eV. Finer k-points moved 16 layers' energies by at most 0.02 eV (0.3% on average). The layer is a perfect crystal with at most three molecules in its cell, on a flat face. So small a cell can space the heads unevenly, which overstates a layer's crowding. A real layer has disordered chains, domains and pinholes, and may rebuild the face, as thiolates do on Cu, Ag and Au by binding adatoms. The search started from the stated form of the head, with acidic protons free to move, so another form may be lower. No barrier to forming the layer, or to its falling apart, was calculated. The energies leave out the entropy that a gas loses on binding, and any solvent, so they don't by themselves say which density forms. ", "face": {"name": "bare tetragonal SrTiO₃(001), SrO-ended", "made": "The slab was cut from the bulk crystal, with 5 planes, of which the lowest 2 are held. Its back is bare and relaxed. It keeps the lattice constants of r²SCAN+rVV10, and was relaxed again in each layer's own cell.", "caveat": "This slab is the plain cut of the crystal's low-temperature form, and leaves out any reconstruction of the real face.", "known_error": "This slab is thin: with four more planes, one layer's change of work function grew by 0.29 eV (12%), and the energy moved by at most 0.05 eV (4%). "}, "molecule": {"formula": "C₄H₁₁O₃P", "smiles": "OP(=O)(O)CCCC", "R": "butyl"}, "equation": "R–PO(OH)₂ → RPO₃H* + H*", "notation": "* marks what is on the face, and a negative energy is downhill from the clean face and the gas. The H* is on one of the face's anions. A tilt is from the face's normal, and the thickness runs from the clean face's highest atom to each molecule's highest, both other than H, and is averaged over the cell's molecules. The change of work function is that of the vacuum level over the face, against that under the slab. It leaves out band bending.", "layers": [{"molecules_per_nm²": 4.95, "area_per_molecule_Å²": 20.2, "molecules_in_the_cell": 3, "k_points": "3×2", "energy_of_the_equation_per_molecule_eV": {"rev-vdW-DF2": -2.95, "r²SCAN+rVV10": -3.21, "optB88-vdW": -3.27, "BEEF-vdW": -2.5}, "energy_per_area_in_rev-vdW-DF2_eV_per_nm²": -14.6, "change_of_work_function_eV": {"rev-vdW-DF2": 1.7, "r²SCAN+rVV10": 1.9, "optB88-vdW": 1.74, "BEEF-vdW": 1.86}, "tilt_of_each_tail_degrees": [35, 32, 12], "thickness_Å": 7.8, "gauche_bonds_within_the_cell's_tails": 0, "each_molecule's_bonds_to_the_face_Å": ["O–Sr 2.60, O–Sr 2.75, O–Sr 2.77, O–Sr 2.91", "O–Sr 2.56, O–Sr 2.58, O–Sr 2.67, O–Sr 2.85, O–Sr 3.06", "O–Sr 2.58, O–Sr 2.67, O–Sr 2.90"], "packings_relaxed_with_the_potential": 480, "DFT's_other_packings_above_it_eV_per_molecule": [0.03, 0.05, 0.06, 0.11]}, {"molecules_per_nm²": 3.3, "area_per_molecule_Å²": 30.3, "molecules_in_the_cell": 1, "k_points": "3×3", "energy_of_the_equation_per_molecule_eV": {"rev-vdW-DF2": -3.33, "r²SCAN+rVV10": -3.56, "optB88-vdW": -3.67, "BEEF-vdW": -3.2}, "energy_per_area_in_rev-vdW-DF2_eV_per_nm²": -11.0, "change_of_work_function_eV": {"rev-vdW-DF2": 1.55, "r²SCAN+rVV10": 1.71, "optB88-vdW": 1.59, "BEEF-vdW": 1.71}, "tilt_of_each_tail_degrees": [66], "thickness_Å": 5.7, "gauche_bonds_within_the_cell's_tails": 0, "each_molecule's_bonds_to_the_face_Å": ["O–Sr 2.38, O–Sr 2.50, O–Sr 2.57, O–Sr 2.76, O–Sr 3.08"], "packings_relaxed_with_the_potential": 239, "DFT's_other_packings_above_it_eV_per_molecule": [0.17, 0.19, 0.22], "notes_on_the_results": {"doubts": ["Protons moved as it relaxed. In each cell the molecules have given 2 to the face, where by the equation they give 1. The values are of the relaxed structure.", "One of the face's Sr has moved by 2.2 Å under the layer, and the values include that change of the face."]}}, {"molecules_per_nm²": 2.2, "area_per_molecule_Å²": 45.4, "molecules_in_the_cell": 2, "k_points": "2×2", "energy_of_the_equation_per_molecule_eV": {"rev-vdW-DF2": -3.66, "r²SCAN+rVV10": -3.96, "optB88-vdW": -3.97, "BEEF-vdW": -3.42}, "energy_per_area_in_rev-vdW-DF2_eV_per_nm²": -8.1, "change_of_work_function_eV": {"rev-vdW-DF2": 1.87, "r²SCAN+rVV10": 2.04, "optB88-vdW": 1.9, "BEEF-vdW": 2.0}, "tilt_of_each_tail_degrees": [97, 92], "thickness_Å": 4.4, "gauche_bonds_within_the_cell's_tails": 0, "each_molecule's_bonds_to_the_face_Å": ["O–Sr 2.55, O–Sr 2.60, O–Sr 2.60, O–Sr 2.65, O–Sr 2.69", "O–Sr 2.54, O–Sr 2.58, O–Sr 2.62, O–Sr 2.63, O–Sr 2.70"], "packings_relaxed_with_the_potential": 449, "DFT's_other_packings_above_it_eV_per_molecule": [0.04, 0.05, 0.07], "notes_on_the_results": {"doubts": ["Protons moved as it relaxed. In each cell the molecules have given 4 to the face, where by the equation they give 2. The values are of the relaxed structure.", "One of the face's Sr has moved by 1.2 Å under the layer, and the values include that change of the face."]}}], "between_the_densities": {"molecules_per_nm²_with_the_lowest_energy_per_molecule": {"rev-vdW-DF2": 2.2, "r²SCAN+rVV10": 2.2, "optB88-vdW": 2.2, "BEEF-vdW": 2.2}, "one_density_is_within_0.05_eV_of_the_lowest_in_every_method": true, "energy_of_each_added_molecule_eV": {"from 2.20 to 3.30 per nm²": {"rev-vdW-DF2": -2.7, "r²SCAN+rVV10": -2.8, "optB88-vdW": -3.1, "BEEF-vdW": -2.7}, "from 3.30 to 4.95 per nm²": {"rev-vdW-DF2": -2.2, "r²SCAN+rVV10": -2.5, "optB88-vdW": -2.5, "BEEF-vdW": -1.1}}, "note": "An added molecule's energy is a small difference between two layers, which magnifies their errors several times."}, "structure_of_one_layer": {"molecules_per_nm²": 4.95, "cell_Å": [[5.502, 0.0, 0.0], [0.0, 11.005, 0.0], [0.0, 0.0, 36.0]], "atoms_Å": ["Sr 2.75 0.00 1.19 held", "Sr 5.50 2.75 1.19 held", "O 5.50 0.00 1.00 held", "O 2.75 2.75 1.00 held", "Ti 2.75 2.75 2.92 held", "Ti 5.50 0.00 2.92 held", "O 1.31 1.44 2.95 held", "O 4.19 4.06 2.96 held", "O 4.06 1.31 2.96 held", "O 1.44 4.19 2.95 held", "Sr 5.48 2.71 4.97", "Sr 2.72 -0.02 4.98", "O 2.70 2.85 4.93", "O 0.04 -0.05 4.89", "Ti 5.49 0.07 6.98", "Ti 2.75 2.74 6.84", "O 4.28 4.00 6.92", "O 1.24 1.55 6.85", "O 1.56 4.28 7.08", "O 3.98 1.27 6.73", "Sr 2.77 -0.04 9.12", "Sr 5.44 2.77 9.14", "O 5.36 0.11 8.77", "O 2.93 2.45 8.87", "Sr 2.75 5.50 1.19 held", "Sr 5.50 8.26 1.19 held", "O 5.50 5.50 1.00 held", "O 2.75 8.25 1.00 held", "Ti 2.75 8.26 2.92 held", "Ti 5.50 5.50 2.92 held", "O 1.31 6.94 2.95 held", "O 4.19 9.57 2.96 held", "O 4.06 6.82 2.96 held", "O 1.44 9.69 2.95 held", "Sr 5.51 8.30 5.01", "Sr 2.76 5.49 5.00", "O 2.67 8.23 4.99", "O 0.09 5.52 4.99", "Ti 5.51 5.51 6.91", "Ti 2.77 8.28 6.89", "O 4.24 9.48 6.89", "O 1.25 7.02 7.15", "O 1.52 9.75 7.04", "O 3.99 6.74 6.90", "Sr 2.81 5.54 8.95", "Sr 5.55 8.51 8.99", "O 5.29 5.39 8.94", "O 3.02 8.34 9.04", "O 4.12 4.14 11.13", "P 2.85 3.52 11.72", "O 1.68 3.81 10.78", "O 3.03 1.94 11.83", "C 2.66 4.08 13.43", "C 3.77 3.52 14.33", "C 3.93 4.34 15.61", "C 5.02 3.80 16.54", "H 5.79 5.80 9.69", "H 2.70 5.18 13.41", "H 1.65 3.81 13.79", "H 4.73 3.52 13.79", "H 3.55 2.46 14.57", "H 2.96 4.38 16.15", "H 4.17 5.38 15.32", "H 5.99 3.74 16.01", "H 4.77 2.79 16.90", "H 5.15 4.44 17.42", "O -0.08 1.35 11.30", "P 0.09 -0.13 11.64", "O -1.29 -0.86 11.21", "O 1.26 -0.88 11.01", "C 0.02 -0.27 13.44", "C 1.17 0.35 14.24", "C 0.92 0.24 15.75", "C 2.06 0.79 16.60", "H 2.46 2.93 9.61", "H -0.93 0.23 13.71", "H -0.11 -1.33 13.70", "H 1.30 1.40 13.95", "H 2.12 -0.15 13.97", "H 0.73 -0.82 16.01", "H -0.02 0.78 15.98", "H 2.22 1.86 16.41", "H 3.00 0.26 16.39", "H 1.85 0.67 17.68", "O 6.84 6.84 10.62", "P 6.04 6.97 11.95", "O 4.75 7.74 11.67", "O 5.68 5.56 12.56", "C 7.18 7.67 13.16", "C 6.86 7.45 14.64", "C 7.99 7.95 15.54", "C 7.71 7.71 17.02", "H 4.03 1.69 11.70", "H 8.16 7.22 12.91", "H 7.30 8.74 12.90", "H 6.68 6.38 14.82", "H 5.91 7.96 14.91", "H 8.16 9.03 15.35", "H 8.92 7.45 15.24", "H 7.58 6.64 17.23", "H 6.79 8.23 17.34", "H 8.54 8.08 17.65", "H 2.59 8.04 9.88", "H 4.29 -1.85 11.48", "H 5.08 4.96 11.97"]}, "run_times": ["rev-vdW-DF2 relaxation of a molecule in VASP, with the learned potential PET-MAD-S choosing the steps, 4 runs (19 atoms): 325 to 1,616 s each on 32 vCPUs (AMD EPYC).", "single points of a molecule in VASP, in rev-vdW-DF2, optB88-vdW, BEEF-vdW (19 atoms): 177 s on 32 vCPUs (Intel Xeon).", "single points of a molecule in VASP, in r²SCAN+rVV10 (19 atoms): 283 s on 32 vCPUs (AMD EPYC).", "search over packings with the learned potential PET-MAD-S and D3, 20 runs (87 to 110 atoms): 997 to 2,159 s each on 32 vCPUs (AMD EPYC, Intel Xeon).", "rev-vdW-DF2 relaxation in VASP, with the learned potential PET-MAD-S choosing the steps, 11 runs (72 to 110 atoms): 730 to 2,199 s each on 32 vCPUs (AMD EPYC, Intel Xeon).", "rev-vdW-DF2 relaxation in VASP, with the learned potential PET-MAD-S choosing the steps, 8 runs (24 to 48 atoms): 347 to 1,211 s each on 16 vCPUs (AMD EPYC, Intel Xeon).", "single points in VASP, in rev-vdW-DF2, optB88-vdW, BEEF-vdW, 3 runs (72 to 110 atoms): 634 to 1,894 s each on 32 vCPUs (AMD EPYC, Intel Xeon).", "single points in VASP, in r²SCAN+rVV10, 6 runs (24 to 110 atoms): 366 to 1,745 s each on 32 vCPUs (AMD EPYC, Intel Xeon).", "single points in VASP, in rev-vdW-DF2, with spin, 2 runs (105 to 110 atoms): 737 to 1,358 s each on 32 vCPUs (AMD EPYC).", "single points in VASP, in rev-vdW-DF2, optB88-vdW, BEEF-vdW, 3 runs (24 to 48 atoms): 589 to 1,361 s each on 16 vCPUs (AMD EPYC).", "search over packings with the learned potential PET-MAD-S and D3, 10 runs (37 to 43 atoms): 183 to 608 s each on 16 vCPUs (AMD EPYC, Intel Xeon).", "single points in VASP, in rev-vdW-DF2, with spin (43 atoms): 409 s on 16 vCPUs (AMD EPYC)."]}